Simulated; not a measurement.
{"title": "Ordered monolayers of R–NH₂ (R = 1H,1H,2H,2H-perfluorodecyl) on bare WC(0001), ending in W", "method": "Plane-wave PAW DFT in VASP 6.6.1, at 0 K with no vibrations. rev-vdW-DF2 relaxed the structures, and r²SCAN+rVV10, optB88-vdW and BEEF-vdW are single points on those. The three vdW-DFs use VASP's recommended PAW datasets at 500 eV, and r²SCAN+rVV10 harder ones at 600 eV. The single points have real-space projectors, a dipole correction and on a metal a finer mesh of k-points than the relaxations. Smearing is Gaussian, of 0.15 eV on a metal and otherwise 0.03, and energies are extrapolated to none. At each density, rigid molecules with extended chains were packed from random starts, the learned potential PET-MAD-S with D3 relaxed and varied the best of those, and DFT relaxed the lowest few. The free molecule is the lowest of up to four conformers, with its chain extended.", "known_errors": "This kind of calculation missed our marks against measured monolayers, each of which was compared at its measured density, or else at the one with the lowest energy per molecule. For 33 layers the change of work function was off by 0.5 to 0.6 eV (69 to 87%, by the functional), mostly too negative, which is about as poor as guessing one value. Only 8 of those were measured from a clean face, and there rev-vdW-DF2 was off by 0.4 eV (56%). The tilts of 22 were off by 23° (109%), mostly too large. The thicknesses of 13 were off by 18%, and the densities of 18 by 19%, both mostly too small. The energies are unchecked. A second, harder search of 55 random layers found a packing over 0.1 eV lower for 3 of them, by up to 0.3 eV (16%). It moved their changes of work function, which depend strongly on the packing, by about 0.14 eV (12%) on average, and by up to 1.6 eV. Finer k-points moved 16 layers' energies by at most 0.02 eV (0.3% on average). The layer is a perfect crystal with at most three molecules in its cell, on a flat face. So small a cell can space the heads unevenly, which overstates a layer's crowding. A real layer has disordered chains, domains and pinholes, and may rebuild the face, as thiolates do on Cu, Ag and Au by binding adatoms. The search started from the stated form of the head, with acidic protons free to move, so another form may be lower. No barrier to forming the layer, or to its falling apart, was calculated. The energies leave out the entropy that a gas loses on binding, and any solvent, so they don't by themselves say which density forms. ", "face": {"name": "bare WC(0001), ending in W", "made": "The slab was cut from the bulk crystal, with 7 atomic layers, and W outermost on both sides. The lowest 3 are held at the bulk's places. It keeps the lattice constants of r²SCAN+rVV10, and was relaxed again in each layer's own cell."}, "molecule": {"formula": "C₁₀H₆F₁₇N", "smiles": "NCCC(F)(F)C(F)(F)C(F)(F)C(F)(F)C(F)(F)C(F)(F)C(F)(F)C(F)(F)F", "R": "1H,1H,2H,2H-perfluorodecyl"}, "equation": "R–NH₂ → RNH₂*", "notation": "* marks what is on the face, and a negative energy is downhill from the clean face and the gas. A tilt is from the face's normal, and the thickness runs from the clean face's highest atom to each molecule's highest, both other than H, and is averaged over the cell's molecules. The change of work function is that of the vacuum level over the face, against that under the slab.", "layers": [{"molecules_per_nm²": 3.42, "area_per_molecule_Å²": 29.3, "molecules_in_the_cell": 1, "k_points": "8×8", "energy_of_the_equation_per_molecule_eV": {"rev-vdW-DF2": -1.97, "r²SCAN+rVV10": -2.17, "optB88-vdW": -2.44, "BEEF-vdW": -1.89}, "energy_per_area_in_rev-vdW-DF2_eV_per_nm²": -6.7, "change_of_work_function_eV": {"rev-vdW-DF2": -1.34, "r²SCAN+rVV10": -1.45, "optB88-vdW": -1.33, "BEEF-vdW": -1.24}, "work_function_of_the_clean_slab_eV": {"rev-vdW-DF2": 5.16, "r²SCAN+rVV10": 5.16, "optB88-vdW": 5.09, "BEEF-vdW": 5.1}, "tilt_of_each_tail_degrees": [32], "thickness_Å": 14.2, "gauche_bonds_within_the_cell's_tails": 0, "each_molecule's_bonds_to_the_face_Å": ["N–W 2.33"], "packings_relaxed_with_the_potential": 77, "DFT's_other_packings_above_it_eV_per_molecule": [0.04, 0.07]}, {"molecules_per_nm²": 2.73, "area_per_molecule_Å²": 36.6, "molecules_in_the_cell": 1, "k_points": "6×9", "energy_of_the_equation_per_molecule_eV": {"rev-vdW-DF2": -1.89, "r²SCAN+rVV10": -2.16, "optB88-vdW": -2.37, "BEEF-vdW": -1.68}, "energy_per_area_in_rev-vdW-DF2_eV_per_nm²": -5.2, "change_of_work_function_eV": {"rev-vdW-DF2": -1.22, "r²SCAN+rVV10": -1.33, "optB88-vdW": -1.22, "BEEF-vdW": -1.15}, "work_function_of_the_clean_slab_eV": {"rev-vdW-DF2": 5.11, "r²SCAN+rVV10": 5.15, "optB88-vdW": 5.08, "BEEF-vdW": 5.09}, "tilt_of_each_tail_degrees": [50], "thickness_Å": 11.4, "gauche_bonds_within_the_cell's_tails": 0, "each_molecule's_bonds_to_the_face_Å": ["N–W 2.34"], "packings_relaxed_with_the_potential": 80, "DFT's_other_packings_above_it_eV_per_molecule": [0.0, 0.01]}, {"molecules_per_nm²": 2.28, "area_per_molecule_Å²": 43.9, "molecules_in_the_cell": 1, "k_points": "6×7", "energy_of_the_equation_per_molecule_eV": {"rev-vdW-DF2": -1.96, "r²SCAN+rVV10": -2.16, "optB88-vdW": -2.36, "BEEF-vdW": -1.75}, "energy_per_area_in_rev-vdW-DF2_eV_per_nm²": -4.5, "change_of_work_function_eV": {"rev-vdW-DF2": -0.94, "r²SCAN+rVV10": -1.03, "optB88-vdW": -0.93, "BEEF-vdW": -0.86}, "work_function_of_the_clean_slab_eV": {"rev-vdW-DF2": 5.1, "r²SCAN+rVV10": 5.15, "optB88-vdW": 5.07, "BEEF-vdW": 5.09}, "tilt_of_each_tail_degrees": [55], "thickness_Å": 11.0, "gauche_bonds_within_the_cell's_tails": 0, "each_molecule's_bonds_to_the_face_Å": ["N–W 2.33"], "packings_relaxed_with_the_potential": 80, "DFT's_other_packings_above_it_eV_per_molecule": [0.0]}], "between_the_densities": {"molecules_per_nm²_with_the_lowest_energy_per_molecule": {"rev-vdW-DF2": 3.42, "r²SCAN+rVV10": 3.42, "optB88-vdW": 3.42, "BEEF-vdW": 3.42}, "one_density_is_within_0.05_eV_of_the_lowest_in_every_method": true, "energy_of_each_added_molecule_eV": {"from 2.28 to 2.73 per nm²": {"rev-vdW-DF2": -1.5, "r²SCAN+rVV10": -2.1, "optB88-vdW": -2.4, "BEEF-vdW": -1.4}, "from 2.73 to 3.42 per nm²": {"rev-vdW-DF2": -2.3, "r²SCAN+rVV10": -2.2, "optB88-vdW": -2.7, "BEEF-vdW": -2.7}}, "note": "An added molecule's energy is a small difference between two layers, which magnifies their errors several times."}, "structure_of_one_layer": {"molecules_per_nm²": 3.42, "cell_Å": [[-5.035, 2.907, 0.0], [0.0, -5.814, 0.0], [0.0, 0.0, 42.0]], "atoms_Å": ["W -2.52 1.45 1.00 held", "C -0.84 -4.36 2.42 held", "W -2.52 1.45 3.83 held", "C -0.84 -4.36 5.26", "W -2.52 1.45 6.68", "C -0.84 -4.36 8.12", "W -2.52 1.45 9.47", "W 0.00 0.00 1.00 held", "C -3.36 -2.91 2.42 held", "W 0.00 0.00 3.83 held", "C -3.36 -2.91 5.26", "W -0.00 0.00 6.68", "C -3.35 -2.89 8.13", "W 0.01 -0.01 9.47", "W -2.52 -1.45 1.00 held", "C -0.84 -1.45 2.42 held", "W -2.52 -1.45 3.83 held", "C -0.84 -1.45 5.26", "W -2.52 -1.45 6.68", "C -0.86 -1.45 8.13", "W -2.52 -1.46 9.56", "W 0.00 -2.91 1.00 held", "C -3.36 0.00 2.42 held", "W 0.00 -2.91 3.83 held", "C -3.36 0.00 5.26", "W -0.00 -2.91 6.68", "C -3.35 -0.02 8.13", "W 0.00 -2.90 9.47", "N -2.47 -1.42 11.89", "C -2.17 -2.68 12.59", "C -1.85 -2.51 14.08", "C -1.49 -3.85 14.70", "F -0.46 -4.45 13.98", "F -2.57 -4.71 14.63", "C -1.02 -3.74 16.18", "F 0.16 -3.06 16.17", "F -1.95 -3.00 16.86", "C -0.83 -5.09 16.95", "F -2.04 -5.71 17.04", "F 0.02 -5.88 16.21", "C -0.22 -4.94 18.40", "F 1.02 -4.40 18.28", "F -1.02 -4.09 19.10", "C -0.10 -6.29 19.20", "F 0.68 -7.15 18.47", "F -1.35 -6.83 19.33", "C 0.53 -6.15 20.63", "F -0.26 -5.30 21.36", "F 1.77 -5.61 20.52", "C 0.65 -7.49 21.43", "F -0.58 -8.05 21.56", "F 1.46 -8.35 20.73", "C 1.25 -7.36 22.86", "F 0.47 -6.60 23.65", "F 1.33 -8.61 23.40", "F 2.50 -6.84 22.83", "H -1.74 -0.71 12.07", "H -3.37 -1.02 12.19", "H -1.32 -3.16 12.07", "H -3.04 -3.35 12.44", "H -0.99 -1.83 14.22", "H -2.70 -2.08 14.64"]}, "run_times": ["rev-vdW-DF2 relaxation of a molecule in VASP, with the learned potential PET-MAD-S choosing the steps, 2 runs (34 atoms): 573 to 950 s each on 32 vCPUs (AMD EPYC, Intel Xeon).", "single points of a molecule in VASP, in rev-vdW-DF2, optB88-vdW, BEEF-vdW (34 atoms): 1,063 s on 32 vCPUs (AMD EPYC).", "single points of a molecule in VASP, in r²SCAN+rVV10 (34 atoms): 461 s on 32 vCPUs (AMD EPYC).", "search over packings with the learned potential PET-MAD-S and D3, 3 runs (62 to 76 atoms): 252 to 550 s each on 16 vCPUs (AMD EPYC).", "rev-vdW-DF2 relaxation in VASP, with the learned potential PET-MAD-S choosing the steps, 9 runs (62 to 76 atoms): 2,172 to 6,031 s each on 32 vCPUs (AMD EPYC, Intel Xeon).", "rev-vdW-DF2 relaxation in VASP, with the learned potential PET-MAD-S choosing the steps, 8 runs (28 to 42 atoms): 1,167 to 2,232 s each on 16 vCPUs (AMD EPYC, Intel Xeon).", "single points in VASP, in rev-vdW-DF2, optB88-vdW, BEEF-vdW, 4 runs (62 to 76 atoms): 2,200 to 4,064 s each on 32 vCPUs (AMD EPYC).", "single points in VASP, in rev-vdW-DF2, optB88-vdW, BEEF-vdW, 4 runs (28 to 42 atoms): 2,764 to 5,155 s each on 16 vCPUs (AMD EPYC).", "single points in VASP, in r²SCAN+rVV10, 6 runs (28 to 76 atoms): 2,662 to 6,367 s each on 32 vCPUs (AMD EPYC).", "single points in VASP, in rev-vdW-DF2, with spin, 3 runs (62 to 76 atoms): 886 to 1,270 s each on 32 vCPUs (AMD EPYC, Intel Xeon)."]}